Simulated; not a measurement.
{"series": "180° walls in monolayers of SnS's type, with X and Se above, Sn and Se below", "what_changes": "the element X", "about": "These values are gathered from the members' own records, and the series may have further members that aren't given here. A pair of members is compared in the methods that have both. The methods disagree on it if two put it in opposite orders, each by more than any stated margin, and it's otherwise too close to tell if one is within that margin. Signs are counted likewise. A percentage is null where the mean size is within the margin. Agreement between methods doesn't show that they're right.", "quantities": [{"quantity": "the lower wall's energy in the wider stripes, in meV/Å", "methods_and_checks": ["Plane-wave PAW DFT in VASP, for free-standing layers with static nuclei, each in its method's own structure. Each layer's type of structure is assumed, and it may never have been made in that form. These walls weren't checked against measurements."], "members": [{"member": "SnGeSe₂ (Ge and Se above, Sn and Se below)", "note": "Its own record lists a doubt.", "r²SCAN+rVV10": 106.54, "PBEsol": 29.81, "LDA": 28.48}, {"member": "SnSe", "r²SCAN+rVV10": 46.54}]}]}